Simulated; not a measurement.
{"material": "Pbcm CaNb₂O₄(010) on Pnma LaBO₃(011)", "family": "junctions of semiconductors and insulators", "design": {"substrate": "LaBO3", "film": "CaNb2O4", "fit": 1}, "method": "One abrupt interface between two stoichiometric slabs in vacuum, at 0 K, with the film strained to the substrate. Indices are on the axes of each space group's standard setting. Each crystal was relaxed beforehand in r²SCAN+rVV10 in VASP. The learned potential PET-MAD ranked its faces and endings, and with D3 chose the arrangement, and but for magnetic metals and some other magnets set the film's thinning and inner displacements and each slab's far face, which DFT holds as they are. r²SCAN+rVV10 in our DFT code (PAW, 480 eV, dipole correction) relaxed up to 6 Å on each side of the interface, and the same atoms of each slab alone, for up to three pairs of endings. The values are those of the pair with the highest work of separation less the cost of its two cuts, which is the potential's less what the bare slabs gain in DFT. Band edges are those of the unstrained bulk crystals in HSE06, plus any spin–orbit shift from r²SCAN in VASP, lined up by the atoms' potentials in each slab's middle, and followed to the interface along any field there.", "check_against_measurements": {"summary": "The valence offsets were compared with published measurements on 103 pairs, whatever face was measured, and the conduction offsets on 40, many of them derived from measured gaps. They were 0.91 and 0.93 eV off (root mean square). Half of the valence offsets were within 0.38 eV, but 19 missed by over 1 eV, and the worst by 3.9 eV. Sorted afterwards, those with a face that is said to be made neutral by a partly filled plane, or with a warning of a field, did no better than predicting no change, and those with a gap of over 6 eV were about 1.2 eV off. The work and the dipole are unchecked. About a fifth of the library was added after this comparison: most of its magnets, ordered alloys and semimetals, every crystal of over 24 atoms, and those with Pr, Nd or a noble gas.", "properties": {"valence offset": {"bar": "missed, with a mean error in a change of 0.92 eV, against a bar of 0.35 and 1.76 for predicting no change", "least_change_taken_as_resolved": "0.95 eV"}, "conduction offset": {"bar": "missed, with a mean error in a change of 0.70 eV, against a bar of 0.35 and 1.42 for predicting no change", "least_change_taken_as_resolved": "0.95 eV"}}}, "warnings": ["Only those faces of CaNb₂O₄ that have small cells were tried, so it may have one of lower energy.", "Nothing tests how far the two crystals would react in time, or whether this interface could be grown. Other faces, endings or oxygen contents can give very different values."], "caution": "Some of these results are doubtful; see the notes after them.", "substrate": {"formula": "LaBO3", "space_group": "Pnma", "lattice_lengths_A": [5.806, 5.108, 8.235], "face": "(011)", "cells_in_the_ending": 1, "outer_planes_before_relaxing": "La₂O₂, O₄ at 0.7 Å, B₄ at 1.5 Å, O₄ at 2.2 Å", "on_the_relaxed_bare_face": "each element's outermost atom lies at a depth of 0.0 Å for O, 0.2 Å for La and 1.3 Å for B", "hse06_gap_eV": 6.73, "r2scan_rvv10_gap_without_spin_orbit_coupling_eV": 5.33, "spin_orbit_coupling_included": true, "bare_ionisation_energy_eV": 5.91, "bare_electron_affinity_eV": -0.82}, "film": {"formula": "CaNb2O4", "space_group": "Pbcm", "lattice_lengths_A": [5.048, 11.88, 5.831], "face": "(010)", "cells_in_the_ending": 1, "outer_planes_before_relaxing": "Ca, O₄ at 1.7 Å, Nb₄ at 3.0 Å (the cut goes through a plane of Ca₂, and leaves it partly filled, with Ca)", "on_the_relaxed_bare_face": "each element's outermost atom lies at a depth of 0.0 Å for Ca, 1.5 Å for O and 2.7 Å for Nb", "note": "The lattice lengths are the unstrained crystal's, and the bare levels the strained film's.", "hse06_gap_eV": 2.09, "r2scan_rvv10_gap_without_spin_orbit_coupling_eV": 1.5, "spin_orbit_coupling_included": true, "bare_ionisation_energy_eV": 2.27, "bare_electron_affinity_eV": 0.18}, "fit": "2 cells of CaNb₂O₄(010) on 1 of LaBO₃(011), with [001] along [100], in 56.3 Å² and 212 atoms; the film is strained by −0.4% and −4.0% in the plane and +0.9% along its normal", "values": {"valence_offset_eV": 4.21, "conduction_offset_eV": -0.43, "work_of_separation_J_per_m2": 2.42, "shortest_distance_across_A": 2.27, "interface_dipole_eV": 0.58, "alignment": "straddling (type I), with the lower conduction edge in CaNb₂O₄ and the higher valence edge in CaNb₂O₄"}, "standard_errors": {"work_of_separation_J_per_m2": 0.01, "valence_offset_eV": 0.08, "conduction_offset_eV": 0.08, "interface_dipole_eV": 0.13}, "definitions": {"valence_offset_eV": "The film's valence edge less the substrate's.", "conduction_offset_eV": "The film's conduction edge less the substrate's.", "work_of_separation_J_per_m2": "The energy to part the interface into two relaxed slabs, with the film still strained.", "shortest_distance_across_A": "The shortest distance between an atom of the substrate and one of the film.", "interface_dipole_eV": "How far joining raises the film's levels against the substrate's, from where a common vacuum level puts them.", "standard_errors": "Rough allowances for tied endings, a field in a slab, charge in r²SCAN's bands or a semimetal's gap on the k-mesh. They aren't statistical, and leave out the method's own error."}, "search": ["the learned potential PET-MAD, with D3's dispersion, relaxed 32 placings of 2 pairs of endings, and has a work of separation of 2.50 J/m² for this one", "LaBO₃ ends, before relaxing and in one cell of its face, in La₂O₂, O₄ at 0.7 Å, B₄ at 1.5 Å, O₄ at 2.2 Å", "CaNb₂O₄ ends, before relaxing and in one cell of its face, in Ca, O₄ at 1.7 Å, Nb₄ at 3.0 Å (the cut goes through a plane of Ca₂, and leaves it partly filled, with Ca)"], "other_endings": ["in the same DFT with CaNb₂O₄ ending in Ca, O₄ at 1.6 Å, Nb₄ at 2.9 Å (the cut goes through a plane of Ca₂, and leaves it partly filled, with Ca), which ranks 0.02 J/m² behind: valence offset +4.05 eV, conduction offset −0.59 eV, dipole +0.32 eV and work of separation 2.40 J/m², with a bare ionisation energy of 2.17 eV for CaNb₂O₄ and Ca–O nearest across (its joined cell's furthest atom, of La, moved 0.21 Å; less sure, for states deep in a bare slab's gap)", "another pair of endings ties with the first, in this ranking or in the potential's alone, so its values could have come first"], "bonding": "shortest distance across 2.27 Å (Ca–O, the film's atom first); contacts within 1.17 times their covalent radii and 0.7 Å of both atoms' shortest: Ca–O 10.7 per nm² at 2.27–2.34 Å, O–La 10.7 per nm² at 2.44–2.95 Å, Ca–B 3.6 per nm² at 2.60 Å", "structure": {"cell_A": [[5.806, 0.0, 0.0], [0.0, 9.691, 0.0], [0.0, 0.0, 60.48]], "symbols": "La La O O O O O O B B B B O O O O O O La La La La O O O O O O B B B B O O O O O O La La La La O O O O O O B B B B O O O O O O La La La La O O O O O O B B B B O O O O O O La La La La O O O O O O B B B B O O O O O O La La Ca O O O O Nb Nb Nb Nb O O O O Ca Ca O O O O Nb Nb Nb Nb O O O O Ca Ca O O O O Nb Nb Nb Nb O O O O Ca Ca O O O O Nb Nb Nb Nb O O O O Ca Ca O O O O Nb Nb Nb Nb O O O O Ca Ca O O O O Nb Nb Nb Nb O O O O Ca Ca O O O O Nb Nb Nb Nb O O O O Ca Ca O O O O Nb Nb Nb Nb O O O O Ca", "substrate_atoms": 100, "positions_from_the_learned_potential_A": [[1.47, 2.44, 8.0], [1.44, 7.29, 8.0], [0.73, 4.84, 7.83], [2.17, 9.68, 7.83], [3.38, 6.13, 8.56], [5.33, 1.28, 8.56], [3.38, 3.67, 8.6], [5.33, 8.51, 8.59], [3.38, 4.91, 9.18], [5.33, 0.06, 9.18], [2.36, 9.69, 9.17], [0.54, 4.84, 9.17], [2.37, 1.19, 9.87], [0.53, 6.04, 9.87], [2.34, 8.51, 9.91], [0.57, 3.67, 9.91], [5.26, 0.08, 10.58], [3.45, 4.93, 10.58], [4.33, 2.51, 10.67], [4.38, 7.36, 10.67], [1.51, 5.03, 12.11], [1.4, 0.19, 12.11], [0.53, 7.42, 12.24], [2.37, 2.58, 12.24], [3.48, 8.78, 12.8], [5.23, 3.93, 12.8], [3.41, 6.4, 12.88], [5.3, 1.55, 12.88], [3.39, 7.61, 13.52], [5.32, 2.77, 13.52], [2.42, 2.61, 13.62], [0.49, 7.46, 13.62], [2.39, 3.83, 14.26], [0.51, 8.67, 14.26], [2.33, 1.45, 14.34], [0.57, 6.29, 14.34], [5.3, 2.8, 14.89], [3.41, 7.65, 14.89], [4.32, 5.19, 15.02], [4.39, 0.35, 15.02], [1.49, 7.72, 16.46], [1.41, 2.88, 16.46], [0.51, 0.42, 16.58], [2.39, 5.27, 16.58], [3.48, 1.78, 17.14], [5.23, 6.62, 17.14], [3.41, 9.09, 17.22], [5.3, 4.24, 17.22], [3.39, 0.62, 17.86], [5.32, 5.46, 17.86], [2.42, 5.3, 17.96], [0.49, 0.46, 17.96], [2.39, 6.52, 18.6], [0.51, 1.68, 18.6], [2.33, 4.14, 18.68], [0.57, 8.99, 18.68], [5.3, 5.49, 19.24], [3.41, 0.65, 19.24], [4.32, 7.89, 19.36], [4.39, 3.04, 19.36], [1.49, 0.73, 20.8], [1.41, 5.57, 20.8], [0.51, 3.12, 20.92], [2.39, 7.96, 20.92], [3.48, 4.47, 21.48], [5.23, 9.32, 21.48], [3.41, 2.09, 21.56], [5.3, 6.94, 21.56], [3.39, 3.31, 22.2], [5.32, 8.15, 22.2], [2.42, 8.0, 22.3], [0.49, 3.15, 22.3], [2.39, 9.21, 22.94], [0.51, 4.37, 22.94], [2.33, 6.83, 23.02], [0.57, 1.99, 23.02], [5.29, 8.18, 23.58], [3.42, 3.34, 23.58], [4.33, 0.88, 23.66], [4.38, 5.72, 23.66], [1.47, 3.41, 25.1], [1.44, 8.25, 25.1], [0.5, 5.87, 25.23], [2.4, 1.02, 25.23], [3.47, 7.1, 25.89], [5.23, 2.25, 25.89], [3.39, 4.71, 25.97], [5.31, 9.55, 25.98], [3.43, 5.92, 26.59], [5.28, 1.08, 26.59], [2.49, 1.01, 26.58], [0.41, 5.85, 26.58], [2.43, 2.19, 27.3], [0.47, 7.03, 27.3], [2.47, 9.49, 27.25], [0.44, 4.64, 27.25], [5.18, 1.11, 27.97], [3.52, 5.95, 27.97], [4.33, 3.47, 28.17], [4.38, 8.32, 28.17], [4.36, 4.2, 52.65], [5.76, 0.06, 51.06], [2.95, 0.06, 51.05], [1.45, 2.51, 51.06], [4.36, 2.54, 51.06], [1.45, 4.12, 49.82], [2.9, 1.72, 49.79], [0.01, 1.72, 49.79], [4.36, 4.12, 49.69], [1.45, 2.52, 48.51], [4.36, 2.49, 48.45], [0.04, 0.09, 48.42], [2.87, 0.09, 48.42], [4.36, 0.96, 46.82], [1.45, 3.98, 46.75], [5.78, 4.86, 45.14], [2.92, 4.86, 45.13], [1.45, 2.43, 45.11], [4.34, 2.43, 45.07], [1.44, 0.82, 43.82], [2.9, 3.23, 43.79], [5.8, 3.22, 43.79], [4.35, 0.82, 43.75], [1.44, 2.43, 42.5], [4.35, 2.43, 42.47], [0.02, 4.86, 42.44], [2.88, 4.86, 42.44], [4.36, 3.98, 40.83], [1.45, 0.96, 40.76], [5.8, 0.08, 39.14], [2.93, 0.08, 39.15], [1.46, 2.51, 39.12], [4.37, 2.51, 39.08], [1.46, 4.13, 37.83], [2.91, 1.72, 37.8], [0.01, 1.72, 37.79], [4.37, 4.13, 37.76], [1.47, 2.51, 36.51], [4.36, 2.51, 36.47], [0.03, 0.08, 36.44], [2.89, 0.08, 36.45], [4.36, 0.96, 34.83], [1.45, 3.98, 34.76], [5.77, 4.85, 33.17], [2.94, 4.85, 33.17], [1.45, 2.42, 33.15], [4.36, 2.42, 33.09], [1.45, 0.8, 31.88], [2.9, 3.22, 31.83], [5.8, 3.22, 31.81], [4.35, 0.8, 31.75], [1.45, 2.43, 30.56], [4.34, 2.46, 30.47], [0.02, 4.83, 30.49], [2.88, 4.82, 30.52], [1.42, 0.89, 28.96], [4.36, 9.05, 52.65], [5.76, 4.91, 51.06], [2.95, 4.91, 51.05], [1.45, 7.35, 51.06], [4.36, 7.39, 51.06], [1.45, 8.97, 49.82], [2.9, 6.56, 49.79], [0.01, 6.56, 49.79], [4.36, 8.97, 49.69], [1.45, 7.36, 48.51], [4.36, 7.33, 48.45], [0.04, 4.94, 48.42], [2.87, 4.94, 48.42], [4.36, 5.81, 46.82], [1.45, 8.83, 46.75], [5.78, 0.01, 45.14], [2.92, 0.02, 45.13], [1.45, 7.28, 45.11], [4.34, 7.28, 45.07], [1.44, 5.66, 43.82], [2.9, 8.07, 43.79], [5.8, 8.07, 43.79], [4.35, 5.66, 43.75], [1.44, 7.28, 42.5], [4.35, 7.28, 42.47], [0.02, 0.01, 42.44], [2.88, 0.01, 42.44], [4.36, 8.83, 40.83], [1.45, 5.8, 40.76], [5.8, 4.92, 39.14], [2.93, 4.93, 39.15], [1.46, 7.36, 39.12], [4.37, 7.36, 39.08], [1.46, 8.97, 37.83], [2.91, 6.56, 37.8], [0.01, 6.56, 37.79], [4.37, 8.97, 37.76], [1.47, 7.36, 36.51], [4.36, 7.36, 36.47], [0.03, 4.93, 36.44], [2.89, 4.93, 36.45], [4.36, 5.81, 34.83], [1.45, 8.83, 34.76], [5.78, 0.0, 33.18], [2.94, 0.0, 33.17], [1.46, 7.27, 33.15], [4.35, 7.26, 33.09], [1.45, 5.65, 31.88], [2.91, 8.06, 31.81], [5.8, 8.06, 31.83], [4.35, 5.65, 31.75], [1.45, 7.27, 30.56], [4.37, 7.3, 30.47], [0.03, 9.66, 30.52], [2.89, 9.68, 30.49], [1.48, 5.74, 28.96]], "relaxed_positions_A": [[1.47, 2.44, 8.0], [1.44, 7.29, 8.0], [0.73, 4.84, 7.83], [2.17, 9.68, 7.83], [3.38, 6.13, 8.56], [5.33, 1.28, 8.56], [3.38, 3.67, 8.6], [5.33, 8.51, 8.59], [3.38, 4.91, 9.18], [5.33, 0.06, 9.18], [2.36, 9.69, 9.17], [0.54, 4.84, 9.17], [2.37, 1.19, 9.87], [0.53, 6.04, 9.87], [2.34, 8.51, 9.91], [0.57, 3.67, 9.91], [5.26, 0.08, 10.58], [3.45, 4.93, 10.58], [4.33, 2.51, 10.67], [4.38, 7.36, 10.67], [1.51, 5.03, 12.11], [1.4, 0.19, 12.11], [0.53, 7.42, 12.24], [2.37, 2.58, 12.24], [3.48, 8.78, 12.8], [5.23, 3.93, 12.8], [3.41, 6.4, 12.88], [5.3, 1.55, 12.88], [3.39, 7.61, 13.52], [5.32, 2.77, 13.52], [2.42, 2.61, 13.62], [0.49, 7.46, 13.62], [2.39, 3.83, 14.26], [0.51, 8.67, 14.26], [2.33, 1.45, 14.34], [0.57, 6.29, 14.34], [5.3, 2.8, 14.89], [3.41, 7.65, 14.89], [4.32, 5.19, 15.02], [4.39, 0.35, 15.02], [1.49, 7.72, 16.46], [1.41, 2.88, 16.46], [0.51, 0.42, 16.58], [2.39, 5.27, 16.58], [3.48, 1.78, 17.14], [5.23, 6.62, 17.14], [3.41, 9.09, 17.22], [5.3, 4.24, 17.22], [3.39, 0.62, 17.86], [5.32, 5.46, 17.86], [2.42, 5.3, 17.96], [0.49, 0.46, 17.96], [2.39, 6.52, 18.6], [0.51, 1.68, 18.6], [2.33, 4.14, 18.68], [0.57, 8.99, 18.68], [5.3, 5.49, 19.24], [3.41, 0.65, 19.24], [4.32, 7.89, 19.36], [4.39, 3.04, 19.36], [1.49, 0.73, 20.8], [1.41, 5.57, 20.8], [0.51, 3.12, 20.92], [2.39, 7.96, 20.92], [3.48, 4.47, 21.48], [5.23, 9.32, 21.48], [3.41, 2.09, 21.56], [5.3, 6.94, 21.56], [3.39, 3.31, 22.2], [5.32, 8.15, 22.2], [2.42, 8.0, 22.3], [0.49, 3.15, 22.3], [2.39, 9.21, 22.94], [0.51, 4.37, 22.94], [2.33, 6.83, 23.02], [0.57, 1.99, 23.02], [5.29, 8.19, 23.57], [3.42, 3.34, 23.57], [4.34, 0.88, 23.71], [4.37, 5.73, 23.71], [1.47, 3.41, 25.14], [1.43, 8.25, 25.14], [0.48, 5.86, 25.24], [2.42, 1.01, 25.24], [3.47, 7.12, 25.84], [5.24, 2.27, 25.84], [3.38, 4.74, 25.95], [5.33, 9.58, 25.95], [3.43, 5.96, 26.56], [5.28, 1.11, 26.56], [2.51, 1.01, 26.6], [0.39, 5.86, 26.6], [2.45, 2.2, 27.3], [0.45, 7.05, 27.3], [2.48, 9.49, 27.27], [0.42, 4.64, 27.27], [5.18, 1.15, 27.94], [3.52, 5.99, 27.94], [4.32, 3.51, 28.27], [4.39, 8.36, 28.27], [4.36, 4.17, 52.66], [5.76, 0.03, 51.06], [2.95, 0.03, 51.06], [1.45, 2.47, 51.06], [4.36, 2.51, 51.07], [1.45, 4.09, 49.82], [2.9, 1.68, 49.79], [0.01, 1.68, 49.79], [4.36, 4.09, 49.69], [1.45, 2.48, 48.51], [4.36, 2.45, 48.45], [0.04, 0.06, 48.42], [2.87, 0.06, 48.42], [4.36, 0.93, 46.82], [1.45, 3.95, 46.75], [5.78, 4.82, 45.14], [2.92, 4.83, 45.14], [1.45, 2.4, 45.11], [4.34, 2.4, 45.08], [1.44, 0.78, 43.83], [2.9, 3.19, 43.79], [5.8, 3.19, 43.79], [4.35, 0.78, 43.75], [1.44, 2.4, 42.51], [4.35, 2.4, 42.47], [0.02, 4.83, 42.44], [2.88, 4.82, 42.44], [4.36, 3.95, 40.83], [1.45, 0.92, 40.76], [5.79, 0.05, 39.14], [2.93, 0.05, 39.15], [1.46, 2.48, 39.12], [4.37, 2.48, 39.08], [1.46, 4.09, 37.83], [2.91, 1.68, 37.8], [0.01, 1.68, 37.79], [4.37, 4.09, 37.76], [1.47, 2.48, 36.51], [4.36, 2.48, 36.47], [0.03, 0.05, 36.45], [2.89, 0.05, 36.45], [4.36, 0.93, 34.84], [1.45, 3.95, 34.77], [5.77, 4.81, 33.16], [2.93, 4.82, 33.17], [1.45, 2.39, 33.15], [4.36, 2.37, 33.08], [1.45, 0.77, 31.87], [2.91, 3.18, 31.82], [5.8, 3.19, 31.81], [4.35, 0.77, 31.75], [1.45, 2.39, 30.54], [4.35, 2.42, 30.45], [0.02, 4.8, 30.46], [2.88, 4.78, 30.48], [1.4, 0.9, 28.95], [4.36, 9.02, 52.66], [5.76, 4.87, 51.06], [2.95, 4.87, 51.06], [1.45, 7.32, 51.06], [4.36, 7.35, 51.07], [1.45, 8.94, 49.82], [2.9, 6.53, 49.79], [0.01, 6.53, 49.79], [4.36, 8.93, 49.69], [1.45, 7.33, 48.51], [4.36, 7.3, 48.45], [0.04, 4.91, 48.42], [2.87, 4.9, 48.42], [4.36, 5.77, 46.82], [1.45, 8.79, 46.75], [5.78, -0.02, 45.14], [2.92, -0.02, 45.14], [1.45, 7.24, 45.11], [4.34, 7.24, 45.08], [1.44, 5.63, 43.83], [2.9, 8.04, 43.79], [5.8, 8.04, 43.79], [4.35, 5.63, 43.75], [1.44, 7.24, 42.51], [4.35, 7.24, 42.47], [0.02, -0.02, 42.44], [2.88, -0.02, 42.44], [4.36, 8.79, 40.83], [1.45, 5.77, 40.76], [5.79, 4.89, 39.14], [2.93, 4.9, 39.15], [1.46, 7.32, 39.12], [4.37, 7.32, 39.08], [1.46, 8.94, 37.83], [2.91, 6.53, 37.8], [0.01, 6.53, 37.79], [4.37, 8.94, 37.76], [1.47, 7.32, 36.51], [4.36, 7.32, 36.47], [0.03, 4.89, 36.45], [2.89, 4.89, 36.45], [4.36, 5.77, 34.84], [1.45, 8.79, 34.77], [5.77, -0.03, 33.17], [2.94, -0.03, 33.16], [1.45, 7.24, 33.15], [4.35, 7.21, 33.08], [1.45, 5.61, 31.87], [2.91, 8.03, 31.81], [5.8, 8.03, 31.82], [4.35, 5.61, 31.75], [1.45, 7.24, 30.54], [4.36, 7.26, 30.45], [0.02, 9.62, 30.48], [2.89, 9.65, 30.46], [1.5, 5.75, 28.95]], "largest_force_eV_per_A": 0.061}, "notes_on_the_results": {"warnings": ["Alone, the slab of CaNb₂O₄ has states deep in its gap, as a face that isn't fully reconstructed does. Its bare levels, the dipole and the work may therefore be far from a real surface's, and so may the line-up where the crystals hardly bond."]}, "run_times": ["structure search with the learned potential PET-MAD and D3 (212 atoms): 402 s on 16 vCPUs (AMD EPYC).", "r²SCAN+rVV10 potentials and edges of a bulk crystal in our DFT code, 2 runs (20 to 28 atoms): 9 to 12 s each on 16 vCPUs (AMD EPYC, Intel Xeon).", "HSE06 band edges of a bulk crystal in our DFT code (20 atoms): 14 s on 16 vCPUs (AMD EPYC).", "HSE06 band edges of a bulk crystal in our DFT code (28 atoms): 9 s on 60 vCPUs (AMD EPYC).", "r²SCAN+rVV10 relaxation of a slab in our DFT code, 2 runs (212 atoms): 4,409 to 5,333 s each on 16 vCPUs (Intel Xeon).", "r²SCAN+rVV10 relaxation of a slab in our DFT code, 3 runs (100 to 212 atoms): 91 to 1,154 s each on 16 vCPUs (Intel Xeon).", "r²SCAN+rVV10 single point of a slab in our DFT code, 3 runs (100 to 212 atoms): 47 to 266 s each on 16 vCPUs (Intel Xeon).", "r²SCAN+rVV10 relaxation of a slab in our DFT code, 2 runs (112 atoms): 1,032 to 2,592 s each on 16 vCPUs (Intel Xeon).", "r²SCAN+rVV10 single point of a slab in our DFT code, 2 runs (112 atoms): 238 to 380 s each on 16 vCPUs (Intel Xeon)."]}